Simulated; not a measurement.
{"title": "Diffusion of W through Nb₄N₃, as an interstitial", "series": ["Guests in Nb₄N₃, between the sites", "W in conducting nitrides, between the sites"], "method": "Plane-wave PAW DFT in our DFT code, in a neutral periodic cell of the ideal crystal, of fixed size, at 0 K, with no zero-point energy or spin–orbit coupling. The learned potential PET-OMat-S 1.0 proposed starting structures, and gives none of the values. r²SCAN relaxed them with quicker settings: a 2×2×2 k-mesh, a smearing of 0.2 eV, coarser grids, larger cores for a host's late metals, and plane waves that fade out around 390 eV. r²SCAN's energies are single points at those structures, on a 6×6×6 mesh (interpolated from a coarser one) with that cutoff at 510 eV and a search for lower electronic and magnetic states, and are extrapolated from a smearing of 0.1 eV to none. PBEsol, RPBE and optB86b-vdW gave single points on the coarse mesh, with spin only where r²SCAN has moments and with those structures stretched to each one's own lattice, and take r²SCAN's correction for the mesh. HSE06 did likewise at r²SCAN's lattice, for r²SCAN's lowest form and highest saddle alone, though a hybrid on so coarse a mesh is unreliable in a conductor.", "search": "The potential found 29 forms and tried 165 paths between them. r²SCAN then made 34 relaxations, screened the saddles that could matter by single points, and made 27 climbing-image elastic bands, from bent starts. No saddle's vibrations were calculated. The search lets the guest push out a host atom that stays near, but adds no other defect to the ideal crystal. This is diffusion through the perfect lattice, while in a real film grain boundaries are often much faster.", "definitions": "The migration barrier is the highest saddle of the lowest path found on which the guest can travel without end, over the defect's lowest form. The highest saddle over the guest's own element is the solution energy plus the barrier. The guest comes from body-centred cubic W. A relaxation volume is by how much the defect would swell the crystal at a fixed shape (which the bulk modulus also assumes), and directions are on the conventional cell's three axes.", "known_errors": "Interstitials' barriers in compounds haven't been checked against measurements. In tests, a final mesh 1.6 times as dense moved 9 barriers by 0.01 eV on average (0.4% of their size, and 0.03 eV at most), and 21 vacancies' formation energies by 0.03 eV on average (1.4% of their size, and 0.13 eV at most). Cells of twice the size moved 14 barriers by 0.09 eV on average (3.0% of their size, and 0.39 eV at most), and 12 vacancies' formation energies by 0.07 eV on average (2.3% of their size, and 0.29 eV at most). VASP in our DFT code's place moved 7 barriers by 0.01 eV on average (0.3% of their size, and 0.02 eV at most), and 4 vacancies' formation energies by 0.01 eV on average (0.3% of their size, and 0.02 eV at most). The search can miss a lower path or form. Of 53 routes that a test searched again, twice as hard and with other potentials, 4 ended with a saddle or a resting form over 0.1 eV lower, and 2 with one that much higher, by up to 23% of the barrier. ", "doubts": ["Some of these results are doubtful; see the notes after them."], "host": {"name": "Nb₄N₃", "structure": "Nb₄N₃ type, which is rock salt with ordered vacancies on a quarter of the nitrogen sites", "space_group": "I4/mmm (139)", "r²SCAN lattice constants, Å": [4.396, 4.396, 8.615], "r²SCAN bulk modulus, GPa": 299, "supercell": "112 sites, at least 12.31 Å from their images", "formation energy, eV per atom": {"r²SCAN": -1.13, "PBEsol": -1.17, "RPBE": -0.84, "optB86b-vdW": -1.16}, "r²SCAN mean Bader charges, e": {"Nb": 1.36, "N": -1.82}, "r²SCAN chemical potentials, in eV from the pure elements'": {"Nb-rich (where N vacancies cost nothing)": {"Nb": -0.1, "N": -2.51}, "N-rich (where Nb vacancies cost nothing)": {"Nb": -1.73, "N": -0.34}}}, "values": {"migration barrier, eV": {"r²SCAN": 2.69, "PBEsol": 2.81, "RPBE": 2.49, "optB86b-vdW": 2.75, "HSE06": 2.64}, "solution energy, eV": {"r²SCAN": 8.05, "PBEsol": 7.85, "RPBE": 7.63, "optB86b-vdW": 7.7}, "highest saddle over the guest's own element, eV": {"r²SCAN": 10.74, "PBEsol": 10.67, "RPBE": 10.13, "optB86b-vdW": 10.45}, "directions": "That barrier is for travel within the (0 0 1) plane or any equivalent.", "migration barrier in all three dimensions, eV": {"r²SCAN": 2.78, "PBEsol": 3.07, "RPBE": 2.67, "optB86b-vdW": 2.92}, "agreement": "r²SCAN, PBEsol, RPBE and optB86b-vdW put the migration barrier from 2.49 to 2.81 eV, a spread of 12% of r²SCAN's value."}, "rates": {"about": "Each is log₁₀ of a rate in s⁻¹, as ν exp(−E/kT) with that functional's energy. ν is 4.8 THz, the frequency in a sine-shaped well of the limiting hop's r²SCAN height, length and mass. That leaves out the entropy and the number of equivalent hops, which can add two or more decades, and an error of 0.1 eV is 0.75 decades at 400 °C.", "one interstitial's passages over the highest saddle": {"100 °C": {"r²SCAN": -23.6, "PBEsol": -25.3, "RPBE": -21.0, "optB86b-vdW": -24.4}, "400 °C": {"r²SCAN": -7.5, "PBEsol": -8.4, "RPBE": -6.0, "optB86b-vdW": -7.9}, "800 °C": {"r²SCAN": 0.1, "PBEsol": -0.5, "RPBE": 1.0, "optB86b-vdW": -0.2}}}, "the lowest form, in r²SCAN": {"form": "The guest lies off the sites, 1.75 Å from the nearest.", "guest's nearest atoms' distances, Å": {"N": [2.25, 2.25, 2.29], "Nb": [2.37, 2.37, 2.39, 2.7, 2.79, 2.79, 2.91]}, "guest's Bader charge, e": -0.02, "guest's Bader volume, Å³": 15.0, "guest's moment, μB": 0.0, "relaxation volume, Å³": 19.5, "atoms around the guest (x y z from it, Å)": "N -1.54 -0.56 1.55; N 0.56 1.54 1.55; N -1.58 1.58 -0.51; Nb -2.12 -0.76 -0.73; Nb 0.76 2.12 -0.73; Nb 0.88 -0.88 2.03; Nb 0.50 -0.50 -2.61; Nb 0.51 -2.70 -0.50; Nb 2.70 -0.51 -0.50; Nb -1.64 1.64 1.76; N -1.75 -0.60 -2.77; N 0.60 1.75 -2.77; N -1.71 -2.83 -0.51; N 2.83 1.71 -0.51; N 0.56 -2.89 1.66; N 2.89 -0.56 1.67"}, "the highest saddle, in r²SCAN": {"on a hop in which": "an atom of N moves 2.94 Å and the guest moves 1.28 Å", "guest's nearest atoms' distances, Å": {"N": [2.08, 2.14, 2.18], "Nb": [2.31, 2.44, 2.49]}, "guest's Bader charge, e": 0.18, "guest's Bader volume, Å³": 15.2, "guest's moment, μB": 0.0, "relaxation volume, Å³": 25.6, "atoms around the guest (x y z from it, Å)": "N 1.55 1.16 -0.76; N 0.31 -1.10 -1.81; N -1.85 -1.10 0.39; Nb 0.87 -1.55 1.47; Nb -2.03 1.26 0.50; Nb 0.15 1.27 -2.14; Nb -1.87 -1.12 -1.75; Nb 0.37 1.12 2.67; Nb 2.79 0.98 0.70; N 2.77 -1.21 0.53; Nb 2.49 -0.98 -1.65; Nb 0.43 3.07 0.48; Nb -1.80 -1.12 2.55; N -1.84 1.07 2.67; N 0.40 -3.39 0.48"}, "path": {"about": "Energies here are r²SCAN's with the quicker settings, over form A, which is the lowest with the final ones. These hops can be repeated without end, and each round advances the guest by 3.11 Å along [1 1 0] on average.", "forms": {"A": {"energy, eV": 0.0, "form": "The guest lies off the sites, 1.75 Å from the nearest."}, "B": {"energy, eV": 0.76, "form": "The guest lies off the sites, 1.01 Å from the nearest. Empty or shared site: Nb (1.0 Å from the guest). An atom of Nb (2.4 Å from the guest) lies off the sites, 2.14 Å from an atom of N."}, "C": {"energy, eV": 1.32, "form": "The guest lies off the sites, 1.1 Å from the nearest. Empty or shared sites: N (1.1 Å from the guest), Nb (1.6 Å from the guest). An atom of N (2.3 Å from the guest) lies off the sites, 2.23 Å from an atom of Nb. An atom of Nb (2.3 Å from the guest) lies off the sites, 2.12 Å from an atom of N."}}, "hops": [{"from": "A", "to": "B", "in which": "the guest moves 2.13 Å and an atom of Nb moves 1.61 Å", "top, eV": 2.49}, {"from": "B", "to": "C", "in which": "an atom of N moves 2.94 Å and the guest moves 1.28 Å", "top, eV": 2.77}, {"from": "C", "to": "C", "in which": "the guest moves 1.62 Å", "top, eV": 2.02}, {"from": "C", "to": "B", "in which": "an atom of N moves 2.94 Å and the guest moves 1.28 Å", "top, eV": 2.77}, {"from": "B", "to": "B", "in which": "an atom of Nb moves 1.19 Å and the guest moves 1.18 Å", "top, eV": 1.46}, {"from": "B", "to": "A", "in which": "the guest moves 2.13 Å and an atom of Nb moves 1.61 Å", "top, eV": 2.49}]}, "notes_on_the_results": {"doubts": ["The search stopped with hops still untried that might give a lower path."]}, "run_times": ["r²SCAN relaxation of the perfect supercell, in our DFT code (112 atoms): 61 s on 16 vCPUs (AMD EPYC).", "r²SCAN single points at the full cutoff, on the fine mesh with a search for lower electronic states, and on the coarse mesh, in our DFT code, 7 runs (112 to 113 atoms): 877 to 3,081 s each on 16 vCPUs (AMD EPYC, Intel Xeon).", "single points in PBEsol, RPBE, optB86b-vdW, in our DFT code, 2 runs (112 to 113 atoms): 143 to 942 s each on 8 vCPUs (AMD EPYC).", "relaxations of a reference crystal or molecule in each functional, in our DFT code, 8 runs (1 to 7 atoms): 7 to 106 s each on 8 vCPUs (AMD EPYC).", "a search for forms and paths with the learned potential PET-OMat-S 1.0, which only proposes structures (113 atoms): 3,023 s on 8 vCPUs (Intel Xeon).", "a stretch of the search for the lowest path, which is many r²SCAN relaxations and elastic bands, in our DFT code, 7 runs (113 atoms): 1,342 to 4,176 s each on 16 vCPUs (AMD EPYC, Intel Xeon).", "single points in HSE06, in our DFT code (113 atoms): 51 s on one H100."]}